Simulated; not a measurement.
{"material": "Fm-3m Ag(100) on Ia-3 Dy₂O₃(110)", "family": "metals on semiconductors and insulators", "design": {"substrate": "Dy2O3", "film": "Ag", "fit": 1}, "method": "One abrupt interface between two stoichiometric slabs in vacuum, at 0 K, with the film strained to the substrate. Indices are on the axes of each space group's standard setting. Each crystal was relaxed beforehand in r²SCAN+rVV10 in VASP. The learned potential PET-MAD ranked its faces and endings, and with D3 chose the arrangement, and but for magnetic metals and some other magnets set the film's thinning and inner displacements and each slab's far face, which DFT holds as they are. r²SCAN+rVV10 in our DFT code (PAW, 480 eV, dipole correction) relaxed up to 6 Å on each side of the interface, and the same atoms of each slab alone, for up to three pairs of endings. The values are those of the pair with the highest work of separation less the cost of its two cuts, which is the potential's less what the bare slabs gain in DFT. Band edges are those of the unstrained bulk crystals in HSE06, plus any spin–orbit shift from r²SCAN in VASP, lined up by the atoms' potentials in each slab's middle, and followed to the interface along any field there.", "check_against_measurements": {"summary": "The barriers were compared with published measurements on 249 pairs, whatever face was measured and with a pair's two barriers related by its measured gap, and were 0.45 eV off for electrons and 0.53 for holes (root mean square), with the largest misses on wide gaps. Their differences between two substrates under one metal beat predicting none, though for electrons only narrowly without the gaps of over 5 eV, but those between two metals on one substrate didn't: they were 0.44 eV off against 0.38, though 70% of those measured at 0.2 eV or more had the right sign. The works were compared with those of 62 pairs, mostly from liquid drops on ceramics or glass and then raised by 28% (the median by which the solid metals' calculated surface energies exceed their liquids' measured surface tensions), and were 0.76 J/m² too high on average, most of all on nitrides, SiC and diamond, and their differences were worse than predicting none (1.04 against 0.54 J/m²). The dipole is unchecked. Where two metals' barriers were calculated to differ by 0.65 eV or more, the measured difference was typically a third of that, so a ranking of metals is the calculation's, and may not hold in real contacts. The 25 electron barriers that were calculated at 0.6 eV or less, with 1.5 eV or more for holes, were 0.5 eV too low on average. About a fifth of the library was added after this comparison: most of its magnets, ordered alloys and semimetals, every crystal of over 24 atoms, and those with Pr, Nd or a noble gas. Eleven electron barriers with those metals, seven of them Cr's, were then 0.77 eV off, or 0.43 without Cr on BN, which was 2.2 eV too low. Three more were stopped unfinished.", "properties": {"electron barrier": {"bar": "missed, with an error in a change of substrate of 0.63 eV, against a bar of 0.40 and 1.31 for predicting no change", "least_change_taken_as_resolved": "0.65 eV"}, "hole barrier": {"bar": "missed, with an error in a change of substrate of 0.80 eV, against a bar of 0.40 and 1.71 for predicting no change", "least_change_taken_as_resolved": "0.8 eV"}}, "failed": {"a barrier's change between two metals on one substrate": "an error of 0.44 eV, against a bar of 0.40 and 0.38 for predicting no change", "work of separation": "an error in a change of 1.04 J/m², against a bar of 0.45 and 0.54 for predicting no change"}}, "known_limit": "Against measurements of liquid metals on crystals with a gap, this method's works of separation did worse than predicting no change. They are those of ideal, clean faces, and can be many times the measured ones, above all on diamond, SiC and nitrides. Where our DFT code holds a lanthanide's 4f shell in the core, it uses pslibrary's PAW files with an added f projector. That projector was set by agreement with VASP, so a repeat in VASP isn't wholly independent.", "warnings": ["The 4f electrons of Dy are held in the core, as for a trivalent atom, by pslibrary's PAW files with an added f projector that was set by agreement with VASP.", "Only those faces of Dy₂O₃ that have small cells were tried, so it may have one of lower energy.", "Nothing tests how far the two crystals would react in time, or whether this interface could be grown. Other faces, endings or oxygen contents can give very different values."], "substrate": {"formula": "Dy2O3", "space_group": "Ia-3", "lattice_lengths_A": [10.57, 10.57, 10.57], "face": "(110)", "cells_in_the_ending": 1, "outer_planes_before_relaxing": "Dy₃O₃, DyO₃ at 0.4 Å, DyO₃ at 1.9 Å, Dy₃O₂ at 2.2 Å", "on_the_relaxed_bare_face": "each element's outermost atom lies at a depth of 0.0 Å for O and 0.0 Å for Dy", "hse06_gap_eV": 5.49, "r2scan_rvv10_gap_without_spin_orbit_coupling_eV": 4.43, "spin_orbit_coupling_included": true, "bare_ionisation_energy_eV": 5.86, "bare_electron_affinity_eV": 0.37}, "film": {"formula": "Ag", "space_group": "Fm-3m", "lattice_lengths_A": [4.083, 4.083, 4.083], "face": "(100)", "cells_in_the_ending": 1, "outer_planes_before_relaxing": "Ag, Ag at 2.0 Å", "note": "The lattice lengths are the unstrained crystal's, and the bare levels the strained film's.", "bare_work_function_eV": 4.31}, "fit": "19 cells of Ag(100) on 2 of Dy₂O₃(110), with [01-2] along [1-1-1], in 158.0 Å² and 314 atoms; the film is strained by +0.9% and −1.1% in the plane and +0.1% along its normal", "values": {"electron_barrier_eV": 2.32, "hole_barrier_eV": 3.17, "work_of_separation_J_per_m2": 0.91, "shortest_distance_across_A": 2.38, "interface_dipole_eV": 1.63}, "standard_errors": {"electron_barrier_eV": 0.02, "hole_barrier_eV": 0.02, "interface_dipole_eV": 0.12, "shortest_distance_across_A": 0.06}, "definitions": {"electron_barrier_eV": "The substrate's conduction edge less the Fermi level.", "hole_barrier_eV": "The Fermi level less the substrate's valence edge.", "work_of_separation_J_per_m2": "The energy to part the interface into two relaxed slabs, with the film still strained.", "shortest_distance_across_A": "The shortest distance between an atom of the substrate and one of the film.", "interface_dipole_eV": "How far joining raises the film's levels against the substrate's, from where a common vacuum level puts them.", "standard_errors": "Rough allowances for tied endings, a field in a slab, charge in r²SCAN's bands or a semimetal's gap on the k-mesh. They aren't statistical, and leave out the method's own error."}, "search": ["the learned potential PET-MAD, with D3's dispersion, relaxed 32 placings of 2 pairs of endings, and has a work of separation of 0.94 J/m² for this one", "Dy₂O₃ ends, before relaxing and in one cell of its face, in Dy₃O₃, DyO₃ at 0.4 Å, DyO₃ at 1.9 Å, Dy₃O₂ at 2.2 Å", "the potential has no spin, and was given Y in place of Dy"], "other_endings": ["in the same DFT with Dy₂O₃ ending in DyO₃, Dy₃O₂ at 0.4 Å, O at 0.6 Å, Dy₃O₃ at 2.1 Å, which ranks 0.01 J/m² behind: electron barrier 2.36 eV, hole barrier 3.13 eV, dipole +1.38 eV and work of separation 0.90 J/m², with a bare ionisation energy of 6.06 eV for Dy₂O₃ and Ag–O nearest across (its joined cell's furthest atom, of Ag, moved 0.30 Å)", "another pair of endings ties with the first, in this ranking or in the potential's alone, so its values could have come first"], "bonding": "shortest distance across 2.38 Å (Ag–O, the film's atom first); contacts within 1.17 times their covalent radii and 0.7 Å of both atoms' shortest: Ag–O 1.9 per nm² at 2.38–2.43 Å, Ag–Dy 11.4 per nm² at 2.91–3.36 Å", "structure": {"cell_A": [[9.154, 0.0, 0.0], [3.051, 17.26, 0.0], [0.0, 0.0, 43.2]], "symbols": "O Dy O O Dy Dy O O Dy O Dy O O O Dy Dy O O O Dy O Dy O O Dy Dy O O Dy O Dy O O O Dy Dy O O O Dy O Dy O O Dy Dy O O Dy O Dy O O O Dy Dy O O O Dy O Dy O O Dy Dy O O Dy O Dy O O O Dy Dy O O O Dy O Dy O O Dy Dy O O Dy O Dy O O O Dy Dy O O O Dy O Dy O O Dy Dy O O Dy O Dy O O O Dy Dy O O O Dy O Dy O O Dy Dy O O Dy O Dy O O O Dy Dy O O O Dy O Dy O O Dy Dy O O Dy O Dy O O O Dy Dy O O O Dy O Dy O O Dy Dy O O Dy O Dy O O O Dy Dy O O O Dy O Dy O O Dy Dy O O Dy O Dy O O O Dy Dy O O O Dy Ag Ag Ag Ag Ag Ag Ag Ag Ag Ag Ag Ag Ag Ag Ag Ag Ag Ag Ag Ag Ag Ag Ag Ag Ag Ag Ag Ag Ag Ag Ag Ag Ag Ag Ag Ag Ag Ag Ag Ag Ag Ag Ag Ag Ag Ag Ag Ag Ag Ag Ag Ag Ag Ag Ag Ag Ag Ag Ag Ag Ag Ag Ag Ag Ag Ag Ag Ag Ag Ag Ag Ag Ag Ag Ag Ag Ag Ag Ag Ag Ag Ag Ag Ag Ag Ag Ag Ag Ag Ag Ag Ag Ag Ag Ag Ag Ag Ag Ag Ag Ag Ag Ag Ag Ag Ag Ag Ag Ag Ag Ag Ag Ag Ag", "substrate_atoms": 200, "positions_from_the_learned_potential_A": [[0.85, 4.25, 6.73], [4.31, 0.21, 6.92], [3.82, 2.33, 6.79], [6.64, 5.92, 6.95], [1.54, 2.22, 7.1], [4.6, 6.52, 7.13], [2.44, 6.97, 6.99], [8.49, 1.95, 7.3], [7.91, 4.16, 7.28], [2.26, 0.02, 7.34], [1.72, 5.34, 8.44], [5.24, 7.82, 8.68], [5.24, 0.81, 8.74], [4.03, 5.22, 8.72], [4.4, 2.99, 8.83], [7.44, 7.25, 8.76], [6.59, 3.38, 8.98], [2.08, 3.1, 9.02], [8.69, 5.39, 8.98], [7.47, 1.25, 9.08], [8.42, 8.53, 10.39], [4.37, 6.62, 10.51], [2.05, 6.43, 10.47], [8.69, 2.31, 10.66], [7.64, 4.32, 10.73], [7.62, 17.26, 10.75], [6.58, 6.33, 10.8], [4.05, 2.21, 10.96], [1.73, 2.02, 10.96], [6.84, 0.07, 11.06], [7.82, 7.41, 12.36], [6.58, 3.23, 12.43], [4.05, 5.57, 12.45], [8.68, 5.25, 12.52], [1.72, 5.67, 12.6], [7.82, 1.36, 12.6], [2.05, 3.46, 12.68], [10.01, 7.83, 12.75], [0.85, 0.8, 12.77], [4.38, 3.38, 12.84], [3.9, 8.62, 14.15], [7.43, 4.45, 14.23], [6.83, 6.71, 14.24], [3.78, 1.84, 14.38], [4.58, 6.47, 14.47], [1.53, 2.16, 14.47], [8.43, 2.48, 14.56], [2.32, 6.24, 14.7], [1.72, 8.49, 14.71], [5.25, 4.32, 14.79], [7.82, 0.94, 16.1], [2.2, 3.51, 16.17], [8.3, 5.11, 16.18], [1.0, 0.86, 16.26], [7.43, 7.27, 16.34], [4.38, 2.96, 16.34], [9.63, 7.7, 16.41], [5.11, 7.37, 16.49], [5.63, 1.09, 16.5], [1.33, 5.53, 16.58], [5.38, 4.23, 17.89], [1.33, 2.3, 17.96], [8.16, 2.11, 17.97], [2.58, 6.61, 18.12], [4.58, 0.0, 18.21], [7.63, 4.32, 18.21], [3.53, 2.02, 18.29], [7.1, 6.52, 18.44], [4.77, 6.33, 18.45], [9.88, 4.4, 18.53], [4.78, 3.11, 19.83], [9.61, 7.54, 19.92], [1.0, 1.24, 19.93], [5.63, 0.93, 20.0], [7.82, 1.36, 20.06], [1.73, 5.66, 20.06], [5.1, 7.77, 20.17], [6.97, 3.55, 20.26], [3.91, 5.12, 20.24], [7.41, 7.69, 20.29], [0.89, 4.28, 21.65], [4.38, 0.11, 21.71], [3.75, 2.36, 21.66], [6.82, 6.18, 21.9], [1.51, 2.12, 21.97], [4.54, 6.46, 22.03], [2.31, 6.77, 22.03], [8.41, 1.96, 22.15], [7.82, 4.21, 22.26], [5.25, 17.24, 22.31], [1.75, 5.16, 23.5], [5.26, 7.85, 23.65], [5.26, 0.83, 23.62], [3.96, 5.06, 23.62], [4.36, 2.93, 23.71], [7.4, 7.3, 23.72], [6.57, 3.33, 23.83], [2.08, 2.94, 23.98], [8.79, 5.62, 23.92], [7.33, 1.2, 23.86], [6.96, 12.88, 6.73], [10.41, 8.84, 6.92], [9.93, 10.96, 6.79], [3.59, 14.55, 6.95], [7.64, 10.85, 7.1], [10.71, 15.15, 7.13], [8.55, 15.6, 6.99], [5.44, 10.58, 7.3], [4.86, 12.79, 7.28], [8.37, 8.65, 7.34], [7.82, 13.97, 8.44], [11.35, 16.45, 8.68], [2.19, 9.44, 8.74], [10.14, 13.85, 8.72], [10.5, 11.62, 8.83], [4.39, 15.88, 8.76], [3.54, 12.01, 8.98], [8.18, 11.73, 9.02], [5.64, 14.02, 8.98], [4.41, 9.89, 9.08], [5.37, 17.16, 10.39], [10.47, 15.25, 10.51], [8.15, 15.06, 10.47], [5.64, 10.94, 10.66], [4.59, 12.95, 10.73], [10.67, 8.63, 10.75], [3.53, 14.96, 10.8], [10.15, 10.84, 10.96], [7.83, 10.65, 10.96], [3.79, 8.7, 11.06], [4.77, 16.04, 12.36], [3.53, 11.86, 12.43], [10.15, 14.2, 12.45], [5.63, 13.88, 12.52], [7.82, 14.3, 12.6], [4.77, 9.99, 12.6], [8.16, 12.09, 12.68], [6.95, 16.46, 12.75], [6.95, 9.44, 12.77], [10.48, 12.01, 12.84], [10.01, 17.25, 14.15], [4.38, 13.08, 14.23], [3.78, 15.34, 14.24], [9.88, 10.47, 14.38], [10.68, 15.1, 14.47], [7.63, 10.79, 14.47], [5.38, 11.11, 14.56], [8.43, 14.87, 14.7], [7.82, 17.12, 14.71], [11.35, 12.95, 14.79], [4.77, 9.57, 16.1], [8.3, 12.14, 16.17], [5.25, 13.74, 16.18], [7.1, 9.49, 16.26], [4.38, 15.9, 16.34], [10.48, 11.59, 16.34], [6.58, 16.33, 16.41], [11.21, 16.0, 16.49], [2.58, 9.72, 16.5], [7.43, 14.16, 16.58], [2.32, 12.86, 17.89], [7.43, 10.93, 17.96], [5.11, 10.74, 17.97], [8.68, 15.24, 18.12], [10.68, 8.63, 18.21], [4.58, 12.95, 18.21], [9.63, 10.65, 18.29], [4.05, 15.15, 18.44], [10.88, 14.96, 18.45], [6.83, 13.03, 18.53], [10.88, 11.74, 19.84], [6.57, 16.17, 19.91], [7.1, 9.89, 19.94], [2.57, 9.56, 20.01], [4.77, 9.99, 20.06], [7.83, 14.29, 20.07], [11.21, 16.41, 20.15], [3.92, 12.16, 20.26], [10.01, 13.76, 20.25], [4.36, 16.31, 20.29], [6.98, 12.92, 21.67], [10.47, 8.73, 21.72], [9.85, 10.99, 21.68], [3.77, 14.79, 21.89], [7.61, 10.78, 22.0], [10.65, 15.12, 22.02], [8.41, 15.41, 22.03], [5.37, 10.54, 22.18], [4.76, 12.81, 22.28], [8.28, 8.63, 22.31], [7.84, 13.84, 23.54], [11.42, 16.56, 23.56], [2.14, 9.41, 23.66], [10.09, 13.75, 23.64], [10.47, 11.6, 23.7], [4.35, 15.91, 23.71], [3.49, 11.9, 23.79], [8.2, 11.66, 23.99], [5.69, 14.17, 23.95], [4.23, 9.78, 23.87], [3.37, 0.23, 36.47], [4.58, 16.58, 34.46], [3.38, 0.23, 32.41], [4.59, 16.6, 30.35], [3.42, 0.3, 28.33], [4.61, 16.61, 26.56], [4.34, 2.96, 36.47], [2.49, 2.05, 34.46], [4.34, 2.96, 32.41], [2.52, 2.09, 30.36], [4.33, 2.96, 28.15], [2.44, 2.01, 26.13], [7.07, 2.05, 36.47], [5.22, 1.14, 34.46], [7.07, 2.05, 32.41], [5.24, 1.15, 30.34], [7.02, 2.05, 28.26], [5.21, 1.02, 26.24], [0.64, 1.14, 36.47], [7.95, 0.23, 34.46], [0.65, 1.14, 32.41], [7.95, 0.24, 30.34], [0.68, 1.24, 28.39], [8.05, 0.15, 26.48], [5.3, 5.68, 36.47], [3.46, 4.77, 34.46], [5.31, 5.68, 32.41], [3.45, 4.77, 30.33], [5.26, 5.62, 28.31], [3.49, 4.89, 26.19], [8.03, 4.77, 36.47], [6.19, 3.86, 34.46], [8.04, 4.77, 32.41], [6.16, 3.84, 30.35], [8.05, 4.7, 28.35], [6.27, 3.9, 26.14], [1.61, 3.86, 36.47], [8.92, 2.96, 34.46], [1.61, 3.86, 32.41], [8.92, 2.97, 30.38], [1.65, 3.92, 28.22], [8.93, 2.93, 26.28], [6.27, 8.41, 36.47], [4.42, 7.5, 34.46], [6.27, 8.41, 32.41], [4.41, 7.47, 30.36], [6.25, 8.4, 28.44], [4.52, 7.53, 26.17], [9.0, 7.5, 36.47], [7.15, 6.59, 34.46], [9.0, 7.5, 32.41], [7.17, 6.56, 30.36], [9.07, 7.54, 28.35], [7.14, 6.59, 26.58], [2.57, 6.59, 36.47], [9.88, 5.68, 34.46], [2.58, 6.59, 32.41], [9.91, 5.68, 30.34], [2.58, 6.63, 28.18], [9.78, 5.76, 26.27], [7.23, 11.13, 36.47], [5.38, 10.22, 34.46], [7.23, 11.13, 32.41], [5.36, 10.23, 30.39], [7.25, 11.17, 28.39], [5.44, 10.23, 26.52], [9.96, 10.22, 36.47], [8.11, 9.31, 34.46], [9.96, 10.22, 32.41], [8.13, 9.32, 30.38], [9.97, 10.22, 28.27], [8.07, 9.26, 26.31], [3.54, 9.32, 36.47], [1.69, 8.41, 34.46], [3.54, 9.32, 32.41], [1.7, 8.4, 30.37], [3.5, 9.26, 28.31], [1.72, 8.49, 26.03], [8.19, 13.86, 36.47], [6.35, 12.95, 34.46], [8.2, 13.86, 32.41], [6.37, 12.96, 30.4], [8.18, 13.85, 28.25], [6.21, 12.93, 26.22], [10.92, 12.95, 36.47], [9.08, 12.04, 34.46], [10.93, 12.95, 32.41], [9.09, 12.04, 30.37], [10.84, 12.97, 28.28], [8.93, 11.97, 26.29], [4.5, 12.04, 36.47], [2.65, 11.13, 34.46], [4.5, 12.04, 32.41], [2.64, 11.13, 30.35], [4.49, 12.09, 28.4], [2.73, 11.2, 26.42], [9.16, 16.58, 36.47], [7.31, 15.67, 34.46], [9.16, 16.58, 32.41], [7.32, 15.69, 30.36], [9.16, 16.51, 28.28], [7.25, 15.64, 26.29], [11.89, 15.67, 36.47], [10.04, 14.76, 34.46], [11.89, 15.67, 32.41], [10.02, 14.76, 30.38], [11.86, 15.59, 28.4], [10.01, 14.72, 26.04], [5.46, 14.77, 36.47], [3.62, 13.86, 34.46], [5.47, 14.77, 32.41], [3.6, 13.85, 30.41], [5.49, 14.73, 28.38], [3.59, 13.91, 26.31]], "relaxed_positions_A": [[0.85, 4.25, 6.73], [4.31, 0.21, 6.92], [3.82, 2.33, 6.79], [6.64, 5.92, 6.95], [1.54, 2.22, 7.1], [4.6, 6.52, 7.13], [2.44, 6.97, 6.99], [8.49, 1.95, 7.3], [7.91, 4.16, 7.28], [2.26, 0.02, 7.34], [1.72, 5.34, 8.44], [5.24, 7.82, 8.68], [5.24, 0.81, 8.74], [4.03, 5.22, 8.72], [4.4, 2.99, 8.83], [7.44, 7.25, 8.76], [6.59, 3.38, 8.98], [2.08, 3.1, 9.02], [8.69, 5.39, 8.98], [7.47, 1.25, 9.08], [8.42, 8.53, 10.39], [4.37, 6.62, 10.51], [2.05, 6.43, 10.47], [8.69, 2.31, 10.66], [7.64, 4.32, 10.73], [7.62, 17.26, 10.75], [6.58, 6.33, 10.8], [4.05, 2.21, 10.96], [1.73, 2.02, 10.96], [6.84, 0.07, 11.06], [7.82, 7.41, 12.36], [6.58, 3.23, 12.43], [4.05, 5.57, 12.45], [8.68, 5.25, 12.52], [1.72, 5.67, 12.6], [7.82, 1.36, 12.6], [2.05, 3.46, 12.68], [10.01, 7.83, 12.75], [0.85, 0.8, 12.77], [4.38, 3.38, 12.84], [3.9, 8.62, 14.15], [7.43, 4.45, 14.23], [6.83, 6.71, 14.24], [3.78, 1.84, 14.38], [4.58, 6.47, 14.47], [1.53, 2.16, 14.47], [8.43, 2.48, 14.56], [2.32, 6.24, 14.7], [1.72, 8.49, 14.71], [5.25, 4.32, 14.79], [7.82, 0.94, 16.1], [2.2, 3.51, 16.17], [8.3, 5.11, 16.18], [1.0, 0.86, 16.26], [7.43, 7.27, 16.34], [4.38, 2.96, 16.34], [9.63, 7.7, 16.41], [5.11, 7.37, 16.49], [5.63, 1.09, 16.5], [1.33, 5.53, 16.58], [5.38, 4.23, 17.89], [1.33, 2.3, 17.96], [8.16, 2.11, 17.97], [2.58, 6.61, 18.12], [4.58, 0.0, 18.21], [7.63, 4.32, 18.21], [3.53, 2.02, 18.29], [7.1, 6.52, 18.44], [4.77, 6.33, 18.45], [9.88, 4.4, 18.53], [4.78, 3.11, 19.82], [9.61, 7.54, 19.91], [1.0, 1.23, 19.92], [5.63, 0.93, 20.0], [7.82, 1.36, 20.06], [1.74, 5.67, 20.06], [5.1, 7.77, 20.15], [6.97, 3.55, 20.25], [3.91, 5.12, 20.23], [7.4, 7.7, 20.29], [0.9, 4.28, 21.64], [4.38, 0.11, 21.69], [3.75, 2.36, 21.65], [6.82, 6.19, 21.88], [1.51, 2.12, 21.96], [4.54, 6.46, 22.02], [2.31, 6.77, 22.01], [8.41, 1.98, 22.14], [7.83, 4.22, 22.25], [5.26, 17.23, 22.29], [1.74, 5.16, 23.48], [5.26, 7.86, 23.64], [5.29, 0.83, 23.58], [3.97, 5.05, 23.6], [4.35, 2.92, 23.68], [7.4, 7.3, 23.69], [6.56, 3.34, 23.81], [2.09, 2.95, 23.94], [8.78, 5.62, 23.89], [7.35, 1.22, 23.86], [6.96, 12.88, 6.73], [10.41, 8.84, 6.92], [9.93, 10.96, 6.79], [3.59, 14.55, 6.95], [7.64, 10.85, 7.1], [10.71, 15.15, 7.13], [8.55, 15.6, 6.99], [5.44, 10.58, 7.3], [4.86, 12.79, 7.28], [8.37, 8.65, 7.34], [7.82, 13.97, 8.44], [11.35, 16.45, 8.68], [2.19, 9.44, 8.74], [10.14, 13.85, 8.72], [10.5, 11.62, 8.83], [4.39, 15.88, 8.76], [3.54, 12.01, 8.98], [8.18, 11.73, 9.02], [5.64, 14.02, 8.98], [4.41, 9.89, 9.08], [5.37, 17.16, 10.39], [10.47, 15.25, 10.51], [8.15, 15.06, 10.47], [5.64, 10.94, 10.66], [4.59, 12.95, 10.73], [10.67, 8.63, 10.75], [3.53, 14.96, 10.8], [10.15, 10.84, 10.96], [7.83, 10.65, 10.96], [3.79, 8.7, 11.06], [4.77, 16.04, 12.36], [3.53, 11.86, 12.43], [10.15, 14.2, 12.45], [5.63, 13.88, 12.52], [7.82, 14.3, 12.6], [4.77, 9.99, 12.6], [8.16, 12.09, 12.68], [6.95, 16.46, 12.75], [6.95, 9.44, 12.77], [10.48, 12.01, 12.84], [10.01, 17.25, 14.15], [4.38, 13.08, 14.23], [3.78, 15.34, 14.24], [9.88, 10.47, 14.38], [10.68, 15.1, 14.47], [7.63, 10.79, 14.47], [5.38, 11.11, 14.56], [8.43, 14.87, 14.7], [7.82, 17.12, 14.71], [11.35, 12.95, 14.79], [4.77, 9.57, 16.1], [8.3, 12.14, 16.17], [5.25, 13.74, 16.18], [7.1, 9.49, 16.26], [4.38, 15.9, 16.34], [10.48, 11.59, 16.34], [6.58, 16.33, 16.41], [11.21, 16.0, 16.49], [2.58, 9.72, 16.5], [7.43, 14.16, 16.58], [2.32, 12.86, 17.89], [7.43, 10.93, 17.96], [5.11, 10.74, 17.97], [8.68, 15.24, 18.12], [10.68, 8.63, 18.21], [4.58, 12.95, 18.21], [9.63, 10.65, 18.29], [4.05, 15.15, 18.44], [10.88, 14.96, 18.45], [6.83, 13.03, 18.53], [10.89, 11.74, 19.83], [6.57, 16.17, 19.9], [7.1, 9.88, 19.93], [2.57, 9.55, 20.01], [4.77, 9.99, 20.06], [7.84, 14.29, 20.06], [11.21, 16.41, 20.14], [3.92, 12.16, 20.24], [10.01, 13.75, 20.24], [4.36, 16.31, 20.29], [6.99, 12.93, 21.66], [10.46, 8.73, 21.7], [9.85, 10.99, 21.66], [3.78, 14.79, 21.87], [7.61, 10.78, 21.98], [10.65, 15.13, 22.01], [8.41, 15.41, 22.0], [5.37, 10.54, 22.16], [4.77, 12.81, 22.26], [8.28, 8.63, 22.29], [7.84, 13.84, 23.51], [11.43, 16.58, 23.51], [2.15, 9.41, 23.64], [10.09, 13.76, 23.64], [10.46, 11.6, 23.67], [4.35, 15.9, 23.68], [3.48, 11.9, 23.75], [8.2, 11.67, 23.95], [5.68, 14.16, 23.94], [4.23, 9.8, 23.87], [3.37, 0.23, 36.48], [4.58, 16.58, 34.47], [3.38, 0.23, 32.42], [4.58, 16.61, 30.36], [3.42, 0.3, 28.32], [4.61, 16.63, 26.54], [4.34, 2.96, 36.48], [2.49, 2.05, 34.47], [4.34, 2.96, 32.42], [2.52, 2.1, 30.35], [4.33, 2.97, 28.13], [2.44, 2.05, 26.12], [7.07, 2.05, 36.48], [5.22, 1.14, 34.47], [7.07, 2.05, 32.42], [5.23, 1.15, 30.34], [7.01, 2.04, 28.25], [5.18, 1.02, 26.21], [0.64, 1.14, 36.48], [7.95, 0.23, 34.47], [0.65, 1.14, 32.42], [7.94, 0.23, 30.34], [0.67, 1.25, 28.38], [8.05, 0.13, 26.47], [5.3, 5.68, 36.48], [3.45, 4.77, 34.47], [5.3, 5.68, 32.42], [3.45, 4.78, 30.33], [5.26, 5.63, 28.29], [3.51, 4.89, 26.14], [8.03, 4.78, 36.48], [6.18, 3.87, 34.47], [8.03, 4.78, 32.42], [6.16, 3.84, 30.35], [8.05, 4.7, 28.34], [6.27, 3.88, 26.13], [1.61, 3.87, 36.48], [8.91, 2.96, 34.47], [1.61, 3.87, 32.42], [8.91, 2.97, 30.39], [1.66, 3.93, 28.21], [8.92, 2.91, 26.28], [6.26, 8.41, 36.48], [4.42, 7.5, 34.47], [6.27, 8.41, 32.42], [4.4, 7.47, 30.35], [6.26, 8.4, 28.42], [4.53, 7.54, 26.14], [8.99, 7.5, 36.48], [7.15, 6.59, 34.47], [9.0, 7.5, 32.42], [7.16, 6.56, 30.37], [9.07, 7.52, 28.34], [7.14, 6.57, 26.55], [2.57, 6.59, 36.48], [9.88, 5.68, 34.47], [2.57, 6.59, 32.42], [9.91, 5.68, 30.34], [2.59, 6.63, 28.15], [9.78, 5.76, 26.25], [7.23, 11.14, 36.48], [5.38, 10.23, 34.47], [7.23, 11.13, 32.42], [5.36, 10.23, 30.38], [7.24, 11.17, 28.39], [5.47, 10.25, 26.5], [9.96, 10.23, 36.48], [8.11, 9.32, 34.47], [9.96, 10.23, 32.42], [8.14, 9.32, 30.37], [9.97, 10.23, 28.25], [8.09, 9.23, 26.32], [3.53, 9.32, 36.48], [1.69, 8.41, 34.47], [3.54, 9.32, 32.42], [1.71, 8.41, 30.35], [3.52, 9.27, 28.27], [1.73, 8.49, 26.02], [8.19, 13.86, 36.48], [6.34, 12.95, 34.47], [8.19, 13.86, 32.42], [6.36, 12.96, 30.4], [8.17, 13.85, 28.24], [6.2, 12.98, 26.2], [10.92, 12.95, 36.48], [9.07, 12.04, 34.47], [10.92, 12.95, 32.42], [9.09, 12.05, 30.37], [10.84, 12.96, 28.25], [8.9, 11.97, 26.26], [4.5, 12.04, 36.48], [2.65, 11.13, 34.47], [4.5, 12.04, 32.42], [2.64, 11.13, 30.34], [4.49, 12.1, 28.38], [2.73, 11.2, 26.39], [9.15, 16.59, 36.48], [7.31, 15.68, 34.47], [9.16, 16.59, 32.42], [7.32, 15.69, 30.35], [9.15, 16.51, 28.26], [7.26, 15.65, 26.28], [11.88, 15.68, 36.48], [10.04, 14.77, 34.47], [11.89, 15.68, 32.42], [10.01, 14.76, 30.37], [11.87, 15.59, 28.38], [9.99, 14.71, 26.02], [5.46, 14.77, 36.48], [3.61, 13.86, 34.47], [5.46, 14.77, 32.42], [3.6, 13.85, 30.41], [5.48, 14.74, 28.37], [3.56, 13.93, 26.29]], "largest_force_eV_per_A": 0.071}, "run_times": ["structure search with the learned potential PET-MAD and D3 (314 atoms): 430 s on 16 vCPUs (AMD EPYC).", "r²SCAN+rVV10 potentials and edges of a bulk crystal in our DFT code (40 atoms): 9 s on 16 vCPUs (AMD EPYC).", "HSE06 band edges of a bulk crystal in our DFT code (40 atoms): 116 s on 60 vCPUs (AMD EPYC).", "r²SCAN+rVV10 relaxation of a slab in our DFT code, 5 runs (114 to 314 atoms): 121 to 2,784 s each on 16 vCPUs (AMD EPYC, Intel Xeon).", "r²SCAN+rVV10 single point of a slab in our DFT code, 2 runs (314 atoms): 670 to 814 s each on 60 vCPUs (AMD EPYC, Intel Xeon).", "r²SCAN+rVV10 single point of a slab in our DFT code, 3 runs (114 to 200 atoms): 79 to 237 s each on 16 vCPUs (AMD EPYC, Intel Xeon)."]}